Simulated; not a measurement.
{"material": "Pnma MoGe₂(100) on P6₃mc CdS(10-10)", "family": "metals on semiconductors and insulators", "design": {"substrate": "CdS", "film": "MoGe2", "fit": 1}, "method": "One abrupt interface between two stoichiometric slabs in vacuum, at 0 K, with the film strained to the substrate. Indices are on the axes of each space group's standard setting. Each crystal was relaxed beforehand in r²SCAN+rVV10 in VASP. The learned potential PET-MAD ranked its faces and endings, and with D3 chose the arrangement, and but for magnetic metals and some other magnets set the film's thinning and inner displacements and each slab's far face, which DFT holds as they are. r²SCAN+rVV10 in our DFT code (PAW, 480 eV, dipole correction) relaxed up to 6 Å on each side of the interface, and the same atoms of each slab alone, for up to three pairs of endings. The values are those of the pair with the highest work of separation less the cost of its two cuts, which is the potential's less what the bare slabs gain in DFT. Band edges are those of the unstrained bulk crystals in HSE06, plus any spin–orbit shift from r²SCAN in VASP, lined up by the atoms' potentials in each slab's middle, and followed to the interface along any field there.", "check_against_measurements": {"summary": "The barriers were compared with published measurements on 249 pairs, whatever face was measured and with a pair's two barriers related by its measured gap, and were 0.45 eV off for electrons and 0.53 for holes (root mean square), with the largest misses on wide gaps. Their differences between two substrates under one metal beat predicting none, though for electrons only narrowly without the gaps of over 5 eV, but those between two metals on one substrate didn't: they were 0.44 eV off against 0.38, though 70% of those measured at 0.2 eV or more had the right sign. The works were compared with those of 62 pairs, mostly from liquid drops on ceramics or glass and then raised by 28% (the median by which the solid metals' calculated surface energies exceed their liquids' measured surface tensions), and were 0.76 J/m² too high on average, most of all on nitrides, SiC and diamond, and their differences were worse than predicting none (1.04 against 0.54 J/m²). The dipole is unchecked. Where two metals' barriers were calculated to differ by 0.65 eV or more, the measured difference was typically a third of that, so a ranking of metals is the calculation's, and may not hold in real contacts. The 25 electron barriers that were calculated at 0.6 eV or less, with 1.5 eV or more for holes, were 0.5 eV too low on average. About a fifth of the library was added after this comparison: most of its magnets, ordered alloys and semimetals, every crystal of over 24 atoms, and those with Pr, Nd or a noble gas. Eleven electron barriers with those metals, seven of them Cr's, were then 0.77 eV off, or 0.43 without Cr on BN, which was 2.2 eV too low. Three more were stopped unfinished.", "properties": {"electron barrier": {"bar": "missed, with an error in a change of substrate of 0.63 eV, against a bar of 0.40 and 1.31 for predicting no change", "least_change_taken_as_resolved": "0.65 eV"}, "hole barrier": {"bar": "missed, with an error in a change of substrate of 0.80 eV, against a bar of 0.40 and 1.71 for predicting no change", "least_change_taken_as_resolved": "0.8 eV"}}, "failed": {"a barrier's change between two metals on one substrate": "an error of 0.44 eV, against a bar of 0.40 and 0.38 for predicting no change", "work of separation": "an error in a change of 1.04 J/m², against a bar of 0.45 and 0.54 for predicting no change"}}, "known_limit": "Against measurements of liquid metals on crystals with a gap, this method's works of separation did worse than predicting no change. They are those of ideal, clean faces, and can be many times the measured ones, above all on diamond, SiC and nitrides.", "warnings": ["Nothing tests how far the two crystals would react in time, or whether this interface could be grown. Other faces, endings or oxygen contents can give very different values."], "caution": "Some of these results are doubtful; see the notes after them.", "substrate": {"formula": "CdS", "space_group": "P6_3mc", "lattice_lengths_A": [4.149, 4.149, 6.761], "face": "(10-10)", "cells_in_the_ending": 1, "outer_planes_before_relaxing": "CdS, CdS at 1.2 Å", "on_the_relaxed_bare_face": "each element's outermost atom lies at a depth of 0.0 Å for S and 0.8 Å for Cd", "hse06_gap_eV": 2.19, "r2scan_rvv10_gap_without_spin_orbit_coupling_eV": 1.59, "spin_orbit_coupling_included": true, "bare_ionisation_energy_eV": 6.74, "bare_electron_affinity_eV": 4.55}, "film": {"formula": "MoGe2", "space_group": "Pnma", "lattice_lengths_A": [6.334, 3.451, 8.56], "face": "(100)", "cells_in_the_ending": 1, "outer_planes_before_relaxing": "Ge, Ge at 0.5 Å, Mo₂ at 1.2 Å, Ge at 1.9 Å", "on_the_relaxed_bare_face": "each element's outermost atom lies at a depth of 0.0 Å for Ge and 1.1 Å for Mo", "note": "The lattice lengths are the unstrained crystal's, and the bare levels the strained film's.", "bare_work_function_eV": 4.93}, "fit": "2 cells of MoGe₂(100) on 2 of CdS(10-10), with [010] along [0001], in 56.1 Å² and 96 atoms; the film is strained by −2.1% and −3.1% in the plane and +1.9% along its normal", "values": {"electron_barrier_eV": 0.19, "hole_barrier_eV": 2.0, "work_of_separation_J_per_m2": 1.28, "shortest_distance_across_A": 2.39, "interface_dipole_eV": 0.19}, "standard_errors": {"electron_barrier_eV": 0.2, "hole_barrier_eV": 0.2, "interface_dipole_eV": 0.2}, "definitions": {"electron_barrier_eV": "The substrate's conduction edge less the Fermi level.", "hole_barrier_eV": "The Fermi level less the substrate's valence edge.", "work_of_separation_J_per_m2": "The energy to part the interface into two relaxed slabs, with the film still strained.", "shortest_distance_across_A": "The shortest distance between an atom of the substrate and one of the film.", "interface_dipole_eV": "How far joining raises the film's levels against the substrate's, from where a common vacuum level puts them.", "standard_errors": "Rough allowances for tied endings, a field in a slab, charge in r²SCAN's bands or a semimetal's gap on the k-mesh. They aren't statistical, and leave out the method's own error."}, "search": ["the learned potential PET-MAD, with D3's dispersion, relaxed 32 placings, and has a work of separation of 1.29 J/m² for this one", "CdS ends, before relaxing and in one cell of its face, in CdS, CdS at 1.2 Å", "MoGe₂ ends, before relaxing and in one cell of its face, in Ge, Ge at 0.5 Å, Mo₂ at 1.2 Å, Ge at 1.9 Å"], "other_endings": [], "bonding": "shortest distance across 2.39 Å (Ge–S, the film's atom first); contacts within 1.17 times their covalent radii and 0.7 Å of both atoms' shortest: Ge–S 3.6 per nm² at 2.39–2.60 Å, Mo–S 5.3 per nm² at 2.46–2.57 Å, Ge–Cd 8.9 per nm² at 2.77–3.05 Å, Mo–Cd 5.3 per nm² at 2.87–2.92 Å", "structure": {"cell_A": [[0.0, 6.761, 0.0], [-8.298, 0.0, 0.0], [0.0, 0.0, 46.08]], "symbols": "Cd S Cd S Cd S Cd S Cd S Cd S Cd S Cd S Cd S Cd S Cd S Cd S Cd S Cd S Cd S Cd S Cd S Cd S Cd S Cd S Cd S Cd S Cd S Cd S Ge Ge Mo Mo Ge Ge Ge Ge Mo Mo Ge Ge Ge Ge Mo Mo Ge Ge Ge Ge Mo Mo Ge Ge Ge Ge Mo Mo Ge Ge Ge Ge Mo Mo Ge Ge Ge Ge Mo Mo Ge Ge Ge Ge Mo Mo Ge Ge", "substrate_atoms": 48, "positions_from_the_learned_potential_A": [[-2.07, 6.3, 7.45], [-2.07, 4.02, 6.7], [-4.15, 3.36, 7.94], [-4.15, 0.77, 8.09], [-8.3, 6.71, 10.51], [-8.3, 4.18, 10.4], [-2.07, 3.38, 11.63], [-2.07, 0.84, 11.63], [-2.07, 0.0, 14.03], [-2.07, 4.22, 14.03], [-4.15, 3.38, 15.22], [-4.15, 0.84, 15.22], [-0.0, 0.0, 17.62], [-0.0, 4.22, 17.62], [-2.07, 3.38, 18.82], [-2.07, 0.84, 18.82], [-2.07, 0.0, 21.21], [-2.07, 4.22, 21.21], [-4.14, 3.35, 22.33], [-4.14, 0.82, 22.45], [-0.11, 0.06, 24.91], [-0.12, 4.26, 24.67], [-2.09, 3.78, 26.3], [-2.18, 0.41, 26.61], [-6.22, 6.3, 7.45], [-6.22, 4.02, 6.7], [-8.3, 3.36, 7.94], [-8.3, 0.77, 8.09], [-4.15, 6.71, 10.51], [-4.15, 4.18, 10.4], [-6.22, 3.38, 11.63], [-6.22, 0.84, 11.63], [-6.22, 0.0, 14.03], [-6.22, 4.22, 14.03], [-8.3, 3.38, 15.22], [-8.3, 0.84, 15.22], [-4.15, 0.0, 17.62], [-4.15, 4.22, 17.62], [-6.22, 3.38, 18.82], [-6.22, 0.84, 18.82], [-6.22, 0.0, 21.21], [-6.22, 4.22, 21.21], [-0.01, 3.34, 22.32], [-0.01, 0.81, 22.49], [-4.04, 6.73, 24.81], [-4.07, 4.18, 24.71], [-6.27, 3.61, 25.82], [-6.14, 0.77, 26.03], [-1.71, 0.45, 39.38], [-5.3, 0.45, 39.15], [-7.64, 0.45, 38.21], [-3.52, 2.14, 38.31], [-1.14, 2.14, 37.56], [-6.0, 2.14, 37.12], [-3.88, 0.45, 36.35], [-0.45, 0.45, 35.86], [-6.36, 0.45, 35.09], [-2.22, 2.14, 35.1], [-4.6, 2.14, 34.35], [-8.02, 2.13, 33.92], [-1.88, 0.46, 33.12], [-5.29, 0.45, 32.67], [-7.68, 0.45, 31.91], [-3.53, 2.14, 31.9], [-1.15, 2.13, 31.18], [-5.99, 2.13, 30.72], [-3.85, 0.45, 29.88], [-0.4, 0.46, 29.51], [-6.32, 0.46, 28.68], [-2.18, 2.06, 28.59], [-4.62, 2.23, 27.89], [-8.01, 2.2, 27.73], [-1.71, 3.83, 39.38], [-5.3, 3.83, 39.15], [-7.64, 3.83, 38.21], [-3.52, 5.52, 38.31], [-1.14, 5.52, 37.56], [-6.0, 5.52, 37.12], [-3.88, 3.83, 36.35], [-0.45, 3.83, 35.86], [-6.36, 3.83, 35.09], [-2.22, 5.52, 35.1], [-4.6, 5.52, 34.35], [-8.02, 5.51, 33.92], [-1.88, 3.84, 33.12], [-5.29, 3.83, 32.66], [-7.69, 3.83, 31.9], [-3.52, 5.53, 31.91], [-1.15, 5.54, 31.18], [-5.99, 5.53, 30.72], [-3.78, 3.84, 29.86], [-0.52, 3.83, 29.49], [-6.36, 3.83, 28.79], [-2.18, 5.6, 28.62], [-4.63, 5.45, 27.91], [-7.99, 5.49, 27.75]], "relaxed_positions_A": [[-2.07, 6.3, 7.45], [-2.07, 4.02, 6.7], [-4.15, 3.36, 7.94], [-4.15, 0.77, 8.09], [-8.3, 6.71, 10.51], [-8.3, 4.18, 10.4], [-2.07, 3.38, 11.63], [-2.07, 0.84, 11.63], [-2.07, 0.0, 14.03], [-2.07, 4.22, 14.03], [-4.15, 3.38, 15.22], [-4.15, 0.84, 15.22], [0.0, 0.0, 17.62], [0.0, 4.22, 17.62], [-2.07, 3.38, 18.82], [-2.07, 0.84, 18.82], [-2.07, 0.0, 21.21], [-2.07, 4.22, 21.21], [-4.14, 3.31, 22.28], [-4.13, 0.78, 22.46], [0.1, 0.57, 25.06], [-0.16, 4.66, 24.68], [-2.13, 3.69, 26.32], [-2.18, 0.32, 26.75], [-6.22, 6.3, 7.45], [-6.22, 4.02, 6.7], [-8.3, 3.36, 7.94], [-8.3, 0.77, 8.09], [-4.15, 6.71, 10.51], [-4.15, 4.18, 10.4], [-6.22, 3.38, 11.63], [-6.22, 0.84, 11.63], [-6.22, 0.0, 14.03], [-6.22, 4.22, 14.03], [-8.3, 3.38, 15.22], [-8.3, 0.84, 15.22], [-4.15, 0.0, 17.62], [-4.15, 4.22, 17.62], [-6.22, 3.38, 18.82], [-6.22, 0.84, 18.82], [-6.22, 0.0, 21.21], [-6.22, 4.22, 21.21], [-0.01, 3.46, 22.46], [0.01, 0.92, 22.48], [-3.69, 6.55, 24.72], [-4.08, 4.05, 24.65], [-6.35, 3.79, 25.82], [-5.64, 0.42, 26.28], [-1.85, 0.33, 39.36], [-5.45, 0.33, 39.13], [-7.79, 0.33, 38.2], [-3.67, 2.02, 38.29], [-1.28, 2.02, 37.54], [-6.15, 2.02, 37.11], [-4.02, 0.33, 36.34], [-0.6, 0.33, 35.84], [-6.51, 0.33, 35.08], [-2.37, 2.02, 35.08], [-4.74, 2.02, 34.33], [-8.16, 2.01, 33.9], [-2.02, 0.34, 33.1], [-5.42, 0.33, 32.63], [-7.83, 0.33, 31.9], [-3.67, 2.02, 31.86], [-1.29, 2.02, 31.15], [-6.16, 2.01, 30.67], [-4.04, 0.35, 29.84], [-0.57, 0.39, 29.45], [-6.5, 0.33, 28.7], [-2.38, 1.94, 28.59], [-4.78, 2.11, 27.75], [-8.13, 2.02, 27.42], [-1.85, 3.71, 39.36], [-5.45, 3.71, 39.13], [-7.79, 3.71, 38.2], [-3.67, 5.4, 38.29], [-1.28, 5.4, 37.54], [-6.15, 5.4, 37.11], [-4.02, 3.71, 36.34], [-0.6, 3.71, 35.84], [-6.51, 3.71, 35.08], [-2.37, 5.4, 35.08], [-4.74, 5.4, 34.33], [-8.16, 5.39, 33.9], [-2.02, 3.72, 33.1], [-5.42, 3.71, 32.62], [-7.82, 3.7, 31.88], [-3.67, 5.41, 31.86], [-1.27, 5.4, 31.12], [-6.16, 5.41, 30.69], [-3.97, 3.71, 29.85], [-0.63, 3.65, 29.38], [-6.49, 3.71, 28.72], [-2.34, 5.46, 28.63], [-4.76, 5.34, 27.89], [-8.18, 5.38, 27.73]], "largest_force_eV_per_A": 0.039}, "notes_on_the_results": {"warnings": ["The Fermi level has reached r²SCAN's own conduction band, whose carriers hold it back, so the barriers are less sure. The edges are read just behind the relaxed atoms."]}, "run_times": ["structure search with the learned potential PET-MAD and D3 (96 atoms): 155 s on 16 vCPUs (AMD EPYC).", "r²SCAN+rVV10 potentials and edges of a bulk crystal in our DFT code (4 atoms): 5 s on 16 vCPUs (Intel Xeon).", "HSE06 band edges of a bulk crystal in our DFT code (4 atoms): 23 s on 16 vCPUs (Intel Xeon).", "r²SCAN+rVV10 relaxation of a slab in our DFT code, 3 runs (48 to 96 atoms): 48 to 503 s each on 16 vCPUs (AMD EPYC).", "r²SCAN+rVV10 single point of a slab in our DFT code, 3 runs (48 to 96 atoms): 49 to 214 s each on 16 vCPUs (AMD EPYC)."]}